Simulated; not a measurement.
{"property": "local vibrational modes of a defect", "host": "α-Al₂O₃", "formula": "Al2O3", "defect": "an interstitial H", "symbol": "H_i", "charge": "-1", "space_group_of_the_host": "R-3c", "series": ["Local modes of an interstitial atom in α-Al₂O₃", "Local modes of H_i in α-Al₂O₃, by charge", "Local modes of H_i(-1) across hosts"], "method": "Every value is calculated by DFT, and not measured, in the plane-wave PAW program VASP 6.6.1, and is in the meta-GGA r²SCAN unless it's under another method's name. The cell has 80 sites, on the lattice of r²SCAN in our DFT code, with one mean-value k-point, a cutoff of 500 eV and the PAW files Al, H_GW and O_GW_new. Its charge has a uniform background, and its forces no correction for that. Each run began with a rough one in PBEsol, from neutral atoms, whose mismatch in charge can set off a BRMIX warning there. The form and spin that it starts from were the lowest at this charge in HSE06, in a search of many sites, shapes and spins in our DFT code, on an earlier build, in which this charge is stable for some Fermi levels. That leaves out states whose carrier spreads into the host's bands. Such a search misses a lower form in about 4% of cases. r²SCAN relaxed that start, and moved the light atom (H#1) by ±0.02 Å along three axes. The other force constants began as the perfect supercell's in r²SCAN, with guessed springs for new bonds. Those that a local mode needs were then calculated, by further moves along it, until at least 95% of it lay along calculated moves. That analysis is by our own code. To compare methods, the screened hybrid HSE06 and the GGAs PBEsol and RPBE were each set to relax the defect in that cell, and to move it there along the highest of those modes, up to three (only the highest of a degenerate set), allowing for a small change in their shape. All keep that one lattice. Each method's own would change its values. A stretch's anharmonic levels solve Schrödinger's equation on r²SCAN's curve along that mode alone. That leaves out its coupling to bends, rotation and the neighbours' own motion, which matters most for H between two atoms or in a strong hydrogen bond. There is no dispersion term, spin–orbit coupling, temperature or zero-point expansion of the lattice.", "lab_check": "For modes of H, r²SCAN passed a check against 43 measured lines, mostly stretches, in Si, Ge, III–V and II–VI compounds and oxides. Taking the anharmonic fundamental where one is given, it was 3.3% off on average and 12% at worst, and its changes between defects in one host were 15% off, with the right sign in all 61 that were over 3%. Ten of those stretches have only a harmonic value, which was 5% too high on average. With the same anharmonic shifts, HSE06 was about 4% off (mostly too high), PBEsol 6% (mostly too low) and RPBE 3%. Over both H and heavier atoms, 45 isotope shifts were 4.6% off. Most of the measured lines were read in abstracts, reviews and tables, and no mode in a gap of the host's bands was among them.", "known_error": "In 95 defects in oxides, nitrides and other crystals with wide gaps, a cell of about twice this size changed local modes by 0.5% on average and 2.6% at most, but for one that relaxed otherwise. A 2×2×2 k-mesh changed those of about 120 defects by 0.2% on average and 3% at most. Harder PAW files at 950 eV changed 115 defects' modes by 0.5% on average and 7% at most. Moving every atom changed three defects' by at most 0.2%. A mode near a band's edge can count as local in one cell and not in another, and one can be missed if it's weakly localised, above all in a gap, or if it lies mostly on a displaced neighbour. Under 1,000 cm⁻¹ HSE06's values, which come from its forces, are now and then rough. ", "definitions": "A local mode here lies outside the perfect crystal's phonon bands (over 1% above their top, or in a gap and 2.5% clear of them), and has at least 30% of its kinetic energy on the light atoms and their neighbours. The defect's other atoms may have modes of their own, which are given apart, and only where they were calculated and lie over 2% above the bands. The point group is that of the atoms within about 3 Å of the defect, to 0.05 Å. Modes that it makes degenerate are given as one, at their mean, since the cell's shape and its k-points can split them, and can lower the point group too. Wavenumbers are harmonic unless they're called anharmonic, and are for each element's commonest isotope. Whether a mode shows in infrared absorption or Raman scattering isn't calculated. A light atom's force constants and own wavenumbers are with every other atom held, along its three principal axes, and aren't lines of a spectrum. Its quartiles are those of the wavenumbers among which its kinetic energy along that axis is shared once all atoms move. Inside the host's bands these are rough, since they rest mostly on the perfect crystal's force constants, and are no sharp lines. A small v is a vacancy.", "structure_in_r²SCAN": {"shape": "One H lies between the sites, with 2 Al at 1.65 Å.", "point_group": "S6", "atoms_Å": {"H#1": "0.000 0.000 0.000", "Al#2": "0.000 0.000 -1.652", "Al#3": "-0.001 0.000 1.652"}, "largest_force_left_eV/Å": 0.006}, "electrons_in_r²SCAN": {"net_spin_μB": 0, "least_gap_within_one_spin_at_the_k_point_eV": 5.21, "energies_of_other_net_spins_above_it_unrelaxed_eV": {"2 μB": 5.86}}, "top_of_the_host's_phonon_bands_in_r²SCAN": "877 cm⁻¹, from the force constants of a perfect cell of 190 sites. Those lack the long-range field of the longest longitudinal optical waves, which may lie higher, or in a gap. Without that field a gap among the optical bands can also close, and a mode in it then isn't listed.", "local_modes": [{"r²SCAN_wavenumber_cm⁻¹": 2198, "degeneracy": 1, "lies": "151% above the host's phonon bands", "motion": "H#1 moves to and fro between Al#2 and Al#3, lengthening one distance as it shortens the other: an asymmetric stretch.", "shares_of_its_kinetic_energy": {"H#1": 0.98}, "moves_for_a_longest_of_1": {"H#1": "0.00 0.00 1.00"}, "changes_of_bonds_with_those_moves": {"H#1–Al#2": 1.01, "H#1–Al#3": -1.01}, "direction_of_H#1's_move": "0° from the c axis", "isotopes_in_r²SCAN": [{"change": "D in place of H at H#1", "wavenumber_cm⁻¹": 1571, "shift_cm⁻¹": -626.4, "ratio_of_H's_to_D's": 1.399}], "anharmonic_in_r²SCAN": {"fundamental_cm⁻¹": "not given, as the stretch pulls on the neighbours too hard for one coordinate to describe it, which makes its harmonic value rough too", "change_in_Al#2–H#1_in_Å_and_energy_in_eV": ["-0.314 1.003", "-0.157 0.227", "0.000 0.000", "0.157 0.227", "0.314 1.003"]}, "by_method_cm⁻¹": {"r²SCAN": 2198, "HSE06": 2185, "PBEsol": 2121, "RPBE": 2151}, "methods'_range_as_%_of_their_mean": 3.6}, {"r²SCAN_wavenumber_cm⁻¹": 1397, "degeneracy": 2, "split_in_this_cell_into_cm⁻¹": [1400, 1395], "lies": "59% above the host's phonon bands", "motion": "H#1 moves across its bonds to Al#2 and Al#3: a bend, or wag.", "shares_of_its_kinetic_energy": {"H#1": 0.94}, "isotopes_in_r²SCAN": [{"change": "D in place of H at H#1", "wavenumber_cm⁻¹": 1021, "shift_cm⁻¹": -376.5, "ratio_of_H's_to_D's": 1.369}], "by_method_cm⁻¹": {"r²SCAN": 1400, "HSE06": 1372, "PBEsol": 1311, "RPBE": 1343}, "methods'_range_as_%_of_their_mean": 6.5}], "light_atoms_in_r²SCAN": [{"atom": "H#1", "neighbours_Å": {"Al#2": 1.652, "Al#3": 1.652}, "angle_between_them_°": 180, "principal_axes": [{"axis": "0.00 0.00 1.00", "force_constant_eV/Å²": 17.5, "own_wavenumber_cm⁻¹": 2176, "quartiles_cm⁻¹": [2200, 2200, 2200]}, {"axis": "0.03 1.00 0.00", "force_constant_eV/Å²": 6.88, "own_wavenumber_cm⁻¹": 1363, "quartiles_cm⁻¹": [1400, 1400, 1400]}, {"axis": "1.00 -0.03 0.00", "force_constant_eV/Å²": 6.83, "own_wavenumber_cm⁻¹": 1358, "quartiles_cm⁻¹": [1390, 1390, 1390]}], "harmonic_zero_point_energy_saved_by_D_meV": 88}], "bonds_by_method_Å": {"mean from H#1 to Al#2 and Al#3": {"r²SCAN": 1.652, "HSE06": 1.653, "PBEsol": 1.67, "RPBE": 1.659}}, "host_crystal": {"primitive_cell_Å": ["-4.7596 0.0000 0.0000", "2.3798 -4.1219 0.0000", "-2.3798 1.3740 4.3321"], "supercell_matrices": {"80 sites": [[-2, -2, 0], [-2, 0, 0], [0, 0, -2]]}}, "run_times": ["r²SCAN relaxation, force constants and local modes, in VASP, in the small cell (81 atoms): 1,351 s on 16 vCPUs (AMD EPYC).", "HSE06 relaxation and displacements, in VASP, in the small cell (81 atoms): 868 s on 16 vCPUs (AMD EPYC).", "PBEsol relaxation and displacements, in VASP, in the small cell (81 atoms): 122 s on 16 vCPUs (Intel Xeon).", "RPBE relaxation and displacements, in VASP, in the small cell (81 atoms): 127 s on 16 vCPUs (Intel Xeon).", "r²SCAN single point at another spin, in VASP, in the small cell (81 atoms): 123 s on 16 vCPUs (AMD EPYC)."]}